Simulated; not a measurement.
{"formula": "RaMn2P2", "space_group": "I4/mmm", "property": "orbital make-up of the electronic states", "method": {"name": "r²SCAN, with Löwdin's projections of the states", "program": "our DFT code", "known_error": "In our tests on 61 crystals, our DFT code and VASP agreed within 0.05 eV on a centre and 1 point on a share nine times in ten, but another choice of orbitals often changes a share by 10 to 60% of itself, and typically moves a centre by 0.1 eV, or by 0.3 for an early metal's d and 0.7 for a metal's p."}, "notes": ["Our DFT code projects the states on free atoms' orbitals, made orthogonal by Löwdin's method, and our own script averages over energy, so counts and shares are approximate.", "A shell's centre is the mean energy of the middle 80% of its filled states, over all its element's atoms, and its marks are the means around their 10% and 90% points. Its count includes its share of the bonds, so a formally empty shell has one too.", "Energies are from the valence-band top, and states are counted down to −12 eV, or −17 for P 3p. A shell may have gaps between its marks, so its centre is a mean and needn't be a level. Weight in a distant band can pull a mark far out, and the centre too.", "The shares of the highest filled and the lowest empty state are means over any states that are degenerate with them. Those within 0.3 eV can differ, since a flatter band nearby can outweigh that state.", "The rest of the states lies in shells that aren't named, such as most elements' outer s, or in no orbital, as between the atoms. Most metals' empty p shells aren't projected on, so their neighbours' counts and shares take in part of that weight.", "The empty d shell of Ra is projected on for the shares, and not for the counts.", "The d shell of Ra is wide enough to take in part of the neighbours' states, so its weight in the filled states can be too high.", "The values leave out spin–orbit coupling.", "The remaining notes are on the crystal's structure and ground state.", "Nearly all the compounds of Ra from which the hull is built are copies of like elements' compounds, so a missing competing phase is likelier than usual.", "r²SCAN can choose the wrong magnetic order, or give one to a crystal that really has none."], "caution": "The crystal's structure or ground state is in some doubt; see the notes after the results.", "structure": {"cell": {"a": 4.08, "c": 13.367}, "sites": [["Ra", "2a", 0, 0, 0], ["Mn", "4d", 0, 0.5, 0.25], ["P", "4e", 0, 0, 0.3513]], "relaxed_in": "r²SCAN", "starting_structure": "a guess, made by putting other elements into another crystal's structure, with its cell estimated from like compounds, by learned potentials and a fit to DFT's volumes"}, "values": {"filled_shells": {"Mn 3d": {"electrons_per_atom": 5.6, "centre_eV": -2.94, "lower_mark_eV": -4.4, "upper_mark_eV": -1.0}, "P 3p": {"electrons_per_atom": 4.5, "centre_eV": -2.85, "lower_mark_eV": -4.7, "upper_mark_eV": -0.8}}, "shares_within_0.3_eV_of_the_valence_band_top_percent": {"Mn 3d": 48, "P 3p": 44, "Ra 6d": 5, "the rest": 3}, "shares_within_0.3_eV_of_the_conduction_band_bottom_percent": {"Mn 3d": 58, "Ra 6d": 27, "P 3p": 3, "the rest": 13}, "shares_of_the_highest_filled_state_percent": {"Mn 3d": 53, "P 3p": 42, "Ra 6d": 3, "the rest": 2}, "shares_of_the_lowest_empty_state_percent": {"Ra 6d": 49, "Mn 3d": 36, "P 3p": 1, "the rest": 14}}, "ground_state": {"method": "r²SCAN", "program": "our DFT code", "energy_above_hull_meV_per_atom": 0, "magnetic_order": "antiferromagnetic"}, "notes_on_the_results": {"notes": ["The remaining notes are on the crystal's structure and ground state.", "Without a U, the gap in r²SCAN of a compound with moments on an open d shell can be several times too narrow."]}, "run_times": {"this_property": ["Our DFT code, r²SCAN single point with density of states, 2 runs (5 atoms, 8×8×8 k-mesh, 14×14×14 k-mesh for the density of states, spin-polarised): 47 to 64 s each on 16 vCPUs (Intel Xeon).", "Of these, the runs added for the analysis of the shells (methods run: r²SCAN) used 17 vCPU-minutes.", "Of these, the runs added for the analysis of the band edges (methods run: r²SCAN) used 13 vCPU-minutes.", "A calculation may also rest on runs that weren't added for it."]}}